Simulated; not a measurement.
{"material": "Pm-3m CsBr(110) on I-42d CdSiAs₂(101)", "family": "junctions of semiconductors and insulators", "design": {"substrate": "CdSiAs2", "film": "CsBr", "fit": 1}, "method": "One abrupt interface between two stoichiometric slabs in vacuum, at 0 K, with the film strained to the substrate. Indices are on the axes of each space group's standard setting. Each crystal was relaxed beforehand in r²SCAN+rVV10 in VASP. The learned potential PET-MAD ranked its faces and endings, and with D3 chose the arrangement, and but for magnetic metals and some other magnets set the film's thinning and inner displacements and each slab's far face, which DFT holds as they are. r²SCAN+rVV10 in our DFT code (PAW, 480 eV, dipole correction) relaxed up to 6 Å on each side of the interface, and the same atoms of each slab alone, for up to three pairs of endings. The values are those of the pair with the highest work of separation less the cost of its two cuts, which is the potential's less what the bare slabs gain in DFT. Band edges are those of the unstrained bulk crystals in HSE06, plus any spin–orbit shift from r²SCAN in VASP, lined up by the atoms' potentials in each slab's middle, and followed to the interface along any field there.", "check_against_measurements": {"summary": "The valence offsets were compared with published measurements on 103 pairs, whatever face was measured, and the conduction offsets on 40, many of them derived from measured gaps. They were 0.91 and 0.93 eV off (root mean square). Half of the valence offsets were within 0.38 eV, but 19 missed by over 1 eV, and the worst by 3.9 eV. Sorted afterwards, those with a face that is said to be made neutral by a partly filled plane, or with a warning of a field, did no better than predicting no change, and those with a gap of over 6 eV were about 1.2 eV off. The work and the dipole are unchecked. About a fifth of the library was added after this comparison: most of its magnets, ordered alloys and semimetals, every crystal of over 24 atoms, and those with Pr, Nd or a noble gas.", "properties": {"valence offset": {"bar": "missed, with a mean error in a change of 0.92 eV, against a bar of 0.35 and 1.76 for predicting no change", "least_change_taken_as_resolved": "0.95 eV"}, "conduction offset": {"bar": "missed, with a mean error in a change of 0.70 eV, against a bar of 0.35 and 1.42 for predicting no change", "least_change_taken_as_resolved": "0.95 eV"}}}, "known_limit": "Our DFT code often warns that a k-mesh, which is shifted off Γ, lacks the crystal's symmetry. For 107 bulk crystals with that warning, the HSE06 gaps were within 0.1 eV of VASP's. Its effect on the slabs is untested.", "warnings": ["Nothing tests how far the two crystals would react in time, or whether this interface could be grown. Other faces, endings or oxygen contents can give very different values."], "caution": "Some of these results are doubtful; see the notes after them.", "substrate": {"formula": "CdSiAs2", "space_group": "I-42d", "lattice_lengths_A": [5.9, 5.9, 10.918], "face": "(101)", "cells_in_the_ending": 2, "outer_planes_before_relaxing": "Cd, As at 0.6 Å, Cd at 1.3 Å, As₂ at 2.2 Å", "on_the_relaxed_bare_face": "each element's outermost atom lies at a depth of 0.0 Å for As, 0.5 Å for Cd and 2.1 Å for Si", "hse06_gap_eV": 1.45, "r2scan_rvv10_gap_without_spin_orbit_coupling_eV": 1.13, "spin_orbit_coupling_included": true, "bare_ionisation_energy_eV": 5.1, "bare_electron_affinity_eV": 3.65}, "film": {"formula": "CsBr", "space_group": "Pm-3m", "lattice_lengths_A": [4.271, 4.271, 4.271], "face": "(110)", "cells_in_the_ending": 1, "outer_planes_before_relaxing": "CsBr, CsBr at 3.0 Å", "on_the_relaxed_bare_face": "each element's outermost atom lies at a depth of 0.0 Å for Br and 0.0 Å for Cs", "note": "The lattice lengths are the unstrained crystal's, and the bare levels the strained film's.", "hse06_gap_eV": 5.57, "r2scan_rvv10_gap_without_spin_orbit_coupling_eV": 5.26, "spin_orbit_coupling_included": true, "bare_ionisation_energy_eV": 6.05, "bare_electron_affinity_eV": 0.48}, "fit": "3 cells of CsBr(110) on 2 of CdSiAs₂(101), with [1-10] along [010], in 73.2 Å² and 116 atoms; the film is strained by −2.3% and −3.1% in the plane and +1.6% along its normal", "values": {"valence_offset_eV": -1.61, "conduction_offset_eV": 2.5, "work_of_separation_J_per_m2": 0.34, "shortest_distance_across_A": 2.8, "interface_dipole_eV": -0.67, "alignment": "straddling (type I), with the lower conduction edge in CdSiAs₂ and the higher valence edge in CdSiAs₂"}, "standard_errors": {}, "definitions": {"valence_offset_eV": "The film's valence edge less the substrate's.", "conduction_offset_eV": "The film's conduction edge less the substrate's.", "work_of_separation_J_per_m2": "The energy to part the interface into two relaxed slabs, with the film still strained.", "shortest_distance_across_A": "The shortest distance between an atom of the substrate and one of the film.", "interface_dipole_eV": "How far joining raises the film's levels against the substrate's, from where a common vacuum level puts them."}, "search": ["the learned potential PET-MAD, with D3's dispersion, relaxed 32 placings, and has a work of separation of 0.35 J/m² for this one", "CdSiAs₂(101) is made neutral by a partly filled outer plane, and ends, before relaxing and in 2 cells of its face, in Cd, As at 0.6 Å, Cd at 1.3 Å, As₂ at 2.2 Å", "CsBr ends, before relaxing and in one cell of its face, in CsBr, CsBr at 3.0 Å"], "other_endings": [], "bonding": "shortest distance across 2.80 Å (Br–Cd, the film's atom first); contacts within 1.17 times their covalent radii and 0.7 Å of both atoms' shortest: Br–Cd 1.4 per nm² at 2.80 Å, Cs–As 6.8 per nm² at 3.45–4.25 Å, Cs–Cd 1.4 per nm² at 4.35 Å", "structure": {"cell_A": [[5.9, 0.0, 0.0], [0.0, 12.41, 0.0], [0.0, 0.0, 57.6]], "symbols": "Cd As Cd As As Si Si As As Si Si As As Cd Cd As As Cd Cd As As Si Si As As Si Si As As Cd Cd As As Cd Cd As As Si Si As As Si Si As As Cd Cd As As Cd Cd As As Si Si As As Si Si As As Cd Cd As As Cd Cd As As Si Si As As Si Si As As Cd As Cd Cs Br Cs Br Cs Br Cs Br Cs Br Cs Br Cs Br Cs Br Cs Br Cs Br Cs Br Cs Br Cs Br Cs Br Cs Br Cs Br Cs Br Cs Br", "substrate_atoms": 80, "positions_from_the_learned_potential_A": [[2.83, 5.12, 7.24], [0.9, 6.64, 6.77], [2.5, 8.33, 8.04], [1.25, 10.63, 8.33], [4.67, 3.94, 8.49], [2.62, 12.16, 9.41], [0.03, 5.95, 8.84], [4.63, 7.86, 9.53], [1.67, 1.82, 9.25], [5.86, 9.78, 10.14], [3.01, 3.57, 10.17], [4.48, 11.65, 10.66], [1.49, 5.36, 10.64], [0.1, 1.31, 11.38], [2.93, 7.39, 11.5], [1.22, 9.31, 12.09], [4.2, 3.09, 12.14], [2.95, 11.2, 12.76], [0.0, 4.99, 12.76], [1.48, 0.8, 13.62], [4.42, 7.01, 13.62], [2.95, 2.59, 14.06], [0.0, 8.8, 14.06], [4.66, 10.7, 14.71], [1.71, 4.5, 14.71], [0.0, 0.19, 15.35], [2.95, 6.4, 15.35], [4.42, 1.98, 15.79], [1.48, 8.19, 15.79], [0.0, 4.0, 16.65], [2.95, 10.2, 16.65], [1.24, 12.1, 17.3], [4.19, 5.9, 17.3], [2.95, 1.59, 17.95], [0.0, 7.8, 17.95], [1.48, 3.61, 18.81], [4.42, 9.81, 18.81], [2.95, 5.4, 19.25], [0.0, 11.6, 19.25], [4.66, 1.09, 19.9], [1.71, 7.3, 19.9], [0.0, 3.0, 20.54], [2.95, 9.2, 20.54], [4.42, 4.79, 20.98], [1.48, 10.99, 20.98], [0.0, 6.8, 21.84], [2.95, 0.6, 21.84], [1.24, 2.5, 22.49], [4.19, 8.7, 22.49], [2.95, 4.4, 23.14], [0.0, 10.6, 23.14], [1.48, 6.41, 24.0], [4.42, 0.21, 24.0], [2.95, 8.2, 24.44], [0.0, 2.0, 24.44], [4.66, 3.9, 25.09], [1.71, 10.1, 25.09], [0.0, 5.8, 25.74], [2.95, 12.01, 25.74], [4.42, 7.59, 26.17], [1.48, 1.38, 26.17], [0.0, 9.61, 27.03], [2.95, 3.4, 27.03], [1.23, 5.3, 27.68], [4.17, 11.49, 27.7], [3.05, 7.06, 28.4], [5.88, 1.0, 28.29], [1.54, 9.15, 29.14], [4.45, 3.03, 29.13], [2.91, 11.03, 29.65], [0.05, 4.8, 29.65], [4.62, 6.59, 30.54], [1.7, 0.54, 30.24], [5.62, 8.65, 30.42], [2.97, 2.47, 30.88], [4.24, 10.21, 31.46], [1.7, 4.42, 31.31], [5.53, 0.1, 31.75], [3.91, 1.79, 32.88], [5.87, 3.43, 32.98], [0.27, 11.59, 50.81], [3.22, 1.25, 50.83], [3.23, 11.59, 47.75], [0.28, 1.25, 47.76], [0.28, 11.59, 44.67], [3.23, 1.25, 44.67], [3.23, 11.59, 41.6], [0.28, 1.25, 41.6], [0.28, 11.54, 38.48], [3.23, 1.21, 38.6], [3.25, 11.49, 35.34], [0.35, 1.29, 35.55], [0.27, 3.32, 50.81], [3.22, 5.38, 50.83], [3.23, 3.32, 47.75], [0.28, 5.38, 47.76], [0.28, 3.31, 44.67], [3.23, 5.38, 44.67], [3.23, 3.31, 41.6], [0.28, 5.38, 41.6], [0.24, 3.32, 38.63], [3.2, 5.43, 38.6], [3.13, 3.38, 35.85], [0.14, 5.28, 35.08], [0.27, 7.45, 50.81], [3.22, 9.52, 50.83], [3.23, 7.46, 47.75], [0.28, 9.52, 47.76], [0.28, 7.45, 44.67], [3.23, 9.52, 44.67], [3.23, 7.45, 41.6], [0.28, 9.52, 41.6], [0.26, 7.48, 38.22], [3.22, 9.53, 38.48], [3.14, 7.37, 34.03], [0.28, 9.4, 35.11]], "relaxed_positions_A": [[2.83, 5.12, 7.24], [0.9, 6.64, 6.77], [2.5, 8.33, 8.04], [1.25, 10.63, 8.33], [4.67, 3.94, 8.49], [2.62, 12.16, 9.41], [0.03, 5.95, 8.84], [4.63, 7.86, 9.53], [1.67, 1.82, 9.25], [5.86, 9.78, 10.14], [3.01, 3.57, 10.17], [4.48, 11.65, 10.66], [1.49, 5.36, 10.64], [0.1, 1.31, 11.38], [2.93, 7.39, 11.5], [1.22, 9.31, 12.09], [4.2, 3.09, 12.14], [2.95, 11.2, 12.76], [0.0, 4.99, 12.76], [1.48, 0.8, 13.62], [4.42, 7.01, 13.62], [2.95, 2.59, 14.06], [0.0, 8.8, 14.06], [4.66, 10.7, 14.71], [1.71, 4.5, 14.71], [0.0, 0.19, 15.35], [2.95, 6.4, 15.35], [4.42, 1.98, 15.79], [1.48, 8.19, 15.79], [0.0, 4.0, 16.65], [2.95, 10.2, 16.65], [1.24, 12.1, 17.3], [4.19, 5.9, 17.3], [2.95, 1.59, 17.95], [0.0, 7.8, 17.95], [1.48, 3.61, 18.81], [4.42, 9.81, 18.81], [2.95, 5.4, 19.25], [0.0, 11.6, 19.25], [4.66, 1.09, 19.9], [1.71, 7.3, 19.9], [0.0, 3.0, 20.54], [2.95, 9.2, 20.54], [4.42, 4.79, 20.98], [1.48, 10.99, 20.98], [0.0, 6.8, 21.84], [2.95, 0.6, 21.84], [1.24, 2.5, 22.49], [4.19, 8.7, 22.49], [2.95, 4.4, 23.14], [0.0, 10.6, 23.14], [1.48, 6.41, 24.0], [4.42, 0.21, 24.0], [2.95, 8.2, 24.44], [0.0, 2.0, 24.44], [4.66, 3.9, 25.09], [1.71, 10.1, 25.09], [0.0, 5.8, 25.74], [2.95, 12.01, 25.74], [4.42, 7.59, 26.17], [1.48, 1.38, 26.17], [0.0, 9.61, 27.03], [2.95, 3.4, 27.03], [1.23, 5.3, 27.68], [4.17, 11.49, 27.69], [3.05, 7.07, 28.41], [5.89, 1.0, 28.3], [1.56, 9.15, 29.15], [4.46, 3.03, 29.12], [2.91, 11.05, 29.64], [0.05, 4.79, 29.66], [4.63, 6.59, 30.54], [1.69, 0.54, 30.26], [5.58, 8.67, 30.34], [2.98, 2.46, 30.88], [4.24, 10.22, 31.44], [1.7, 4.4, 31.32], [5.54, 0.1, 31.81], [3.89, 1.8, 32.89], [5.89, 3.39, 33.02], [0.26, 11.6, 50.76], [3.2, 1.26, 50.79], [3.22, 11.6, 47.7], [0.26, 1.26, 47.72], [0.26, 11.6, 44.62], [3.21, 1.26, 44.62], [3.21, 11.6, 41.55], [0.26, 1.26, 41.55], [0.27, 11.55, 38.47], [3.22, 1.21, 38.55], [3.23, 11.5, 35.36], [0.35, 1.31, 35.49], [0.26, 3.33, 50.76], [3.2, 5.39, 50.79], [3.22, 3.33, 47.7], [0.26, 5.39, 47.72], [0.26, 3.32, 44.62], [3.21, 5.39, 44.62], [3.21, 3.32, 41.55], [0.26, 5.39, 41.55], [0.24, 3.33, 38.62], [3.2, 5.45, 38.56], [3.13, 3.39, 35.85], [0.14, 5.3, 35.07], [0.26, 7.46, 50.76], [3.2, 9.53, 50.79], [3.22, 7.47, 47.7], [0.26, 9.53, 47.72], [0.26, 7.46, 44.62], [3.21, 9.53, 44.62], [3.21, 7.46, 41.55], [0.26, 9.53, 41.55], [0.25, 7.5, 38.22], [3.21, 9.53, 38.41], [3.12, 7.4, 34.03], [0.26, 9.42, 35.02]], "largest_force_eV_per_A": 0.048}, "notes_on_the_results": {"warnings": ["CdSiAs₂'s bare levels, and so the dipole, are those of its partly filled plane, and may be far from a real surface's. So may the line-up, where the crystals hardly bond.", "The joined cell has rearranged, moving an atom of Cs in CsBr by 1.4 Å, and another search could end elsewhere."]}, "run_times": ["structure search with the learned potential PET-MAD and D3 (116 atoms): 209 s on 16 vCPUs (Intel Xeon).", "r²SCAN+rVV10 potentials and edges of a bulk crystal in our DFT code, 2 runs (2 to 8 atoms): 4 to 9 s each on 16 vCPUs (Intel Xeon).", "HSE06 band edges of a bulk crystal in our DFT code, 2 runs (2 to 8 atoms): 6 to 12 s each on 16 vCPUs (AMD EPYC).", "r²SCAN+rVV10 relaxation of a slab in our DFT code, 3 runs (36 to 116 atoms): 20 to 245 s each on 16 vCPUs (AMD EPYC).", "r²SCAN+rVV10 single point of a slab in our DFT code, 3 runs (36 to 116 atoms): 56 to 144 s each on 16 vCPUs (Intel Xeon)."]}